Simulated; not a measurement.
{"formula": "Tl2CaO2", "space_group": "R-3m", "property": "phonon spectrum", "method": {"name": "harmonic phonons by finite displacements in r²SCAN+rVV10", "program": "The DFT code for the forces and phonopy 4.13 for the interpolation, with our own scripts for the force constants and sums", "known_error": "In our tests of r²SCAN on insulators without moments, the highest optical frequency at Γ, without any longitudinal shift, was typically 1.3% from the measured one (91 crystals) and the entropy at 298 K 1.2% (62), with nine in ten within about 6 and 4%, but one soft polar mode was 30% too low."}, "notes": ["The force constants are from frozen waves at 8 distinct wavevectors, on a superlattice that is at least 13 Å across.", "The LO–TO splitting is from Born charges and ε∞ found by perturbation theory with r²SCAN.", "The optical frequencies at Γ are without the shift of the longitudinal modes.", "The sums over the modes are given whether or not the crystal survives to each temperature, and leave out anharmonicity and thermal expansion.", "An instability between the calculated wavevectors could be missed, as could a weak one to a uniform strain.", "The Debye temperature is that of a Debye spectrum with the same mean frequency, and can lie far from the usual one, which rests on the sound waves.", "The dispersion's lines are in the reciprocal axes of the conventional cell, and run from Γ up to the wave that doubles the primitive cell. A point with * is interpolated, which is least sure for the lowest branches, and can make a real mode imaginary. At ζ = 0 the longitudinal modes have their shift for that direction.", "Wavevectors q are in the reciprocal axes of the conventional cell.", "The vibrations are calculated without spin–orbit coupling, which can shift them with such heavy atoms.", "The remaining notes are on the crystal's structure and ground state.", "The gap in r²SCAN+rVV10 is typically 20 to 30% too narrow, by our tests."], "values": {"has_imaginary_modes": false, "highest_frequency_cm-1": 505, "optical_frequencies_at_gamma_cm-1": [36, 36, 83, 90, 90, 228, 275, 275, 276, 276, 348, 458], "highest_longitudinal_frequency_at_gamma_cm-1": 504, "frequencies_at_zone_boundary_cm-1": {"q = (0, 0, 3/2)": [16, 16, 30, 33, 33, 76, 91, 91, 238, 274, 274, 276, 276, 457, 505], "q = (1/2, 0, 1/2)": [52, 54, 59, 68, 85, 93, 176, 209, 270, 277, 283, 295, 300, 349, 407], "q = (0, 1/2, 1)": [52, 54, 63, 64, 85, 93, 177, 210, 267, 280, 285, 297, 310, 349, 402]}, "dispersion_cm-1": {"(ζ, 0, 0)": {"ζ = 0": [0, 0, 0, 36, 36, 83, 90, 110, 228, 275, 275, 276, 348, 401, 458], "ζ = 3/8*": [49, 52, 59, 67, 80, 87, 168, 216, 264, 267, 281, 285, 312, 337, 421], "ζ = 3/4": [43, 44, 47, 63, 73, 76, 136, 212, 222, 273, 280, 282, 316, 339, 449], "ζ = 9/8*": [26, 28, 38, 46, 54, 74, 103, 139, 229, 274, 277, 285, 314, 406, 460], "ζ = 3/2": [52, 54, 63, 64, 85, 93, 177, 210, 267, 280, 285, 297, 310, 349, 402]}, "(ζ, ζ, 0)": {"ζ = 0": [0, 0, 0, 36, 36, 83, 90, 110, 228, 275, 275, 276, 348, 401, 458], "ζ = 1/6*": [48, 49, 51, 71, 71, 76, 162, 217, 225, 270, 287, 287, 321, 322, 438], "ζ = 1/4": [60, 65, 65, 66, 78, 86, 206, 218, 272, 275, 290, 290, 317, 329, 397], "ζ = 1/3*": [62, 62, 73, 77, 80, 83, 201, 260, 263, 284, 287, 288, 333, 334, 373], "ζ = 1/2": [52, 54, 63, 64, 85, 93, 177, 210, 267, 280, 285, 297, 310, 349, 402]}, "(0, 0, ζ)": {"ζ = 0": [0, 0, 0, 36, 36, 83, 90, 90, 237, 275, 275, 276, 276, 458, 504], "ζ = 3/8*": [6, 6, 10, 35, 35, 83, 90, 90, 238, 275, 275, 276, 276, 458, 504], "ζ = 3/4*": [11, 11, 20, 35, 35, 80, 91, 91, 238, 275, 275, 276, 276, 458, 505], "ζ = 9/8*": [15, 15, 27, 34, 34, 77, 91, 91, 238, 274, 274, 276, 276, 457, 505], "ζ = 3/2": [16, 16, 30, 33, 33, 76, 91, 91, 238, 274, 274, 276, 276, 457, 505]}}, "density_of_states": {"bin_width_cm-1": 40, "percent_of_modes": [3, 30, 8, 2, 3, 9, 14, 16, 7, 2, 4, 2, 0]}, "mean_frequency_cm-1": 195, "mean_frequency_by_element_cm-1": {"Tl": 67, "Ca": 233, "O": 305}, "debye_temperature_of_the_mean_frequency_K": 375, "widest_gap_cm-1": 0, "zero_point_energy_meV_per_atom": 36.3, "vibrational_free_energy_meV_per_atom": {"50 K": 35, "100 K": 30, "200 K": 9, "298 K": -21, "600 K": -157, "1000 K": -396}, "vibrational_entropy_J_per_K_mol_atoms": {"50 K": 5.9, "100 K": 13.6, "200 K": 25.7, "298 K": 34.3, "600 K": 50.8, "1000 K": 63.4}, "isochoric_heat_capacity_J_per_K_mol_atoms": {"50 K": 8.3, "100 K": 14.1, "200 K": 20.4, "298 K": 22.7, "600 K": 24.3, "1000 K": 24.7}, "isochoric_specific_heat_at_298_K_J_per_g_K": 0.236, "mean_on_site_force_constant_N_per_m": {"Tl": 65, "Ca": 139, "O": 92}, "rms_displacement_along_one_axis_at_298_K_Å": {"Tl": 0.109, "Ca": 0.086, "O": 0.098}, "rms_displacement_along_one_axis_at_0_K_Å": {"Tl": 0.038, "Ca": 0.046, "O": 0.062}, "rms_displacement_by_axis_at_298_K_Å": {"Tl": {"c": 0.108, "perpendicular to c": 0.11}, "Ca": {"c": 0.096, "perpendicular to c": 0.081}, "O": {"c": 0.106, "perpendicular to c": 0.094}}}, "structure": {"cell": {"a": 3.451, "c": 27.499}, "sites": [["Tl", "6c", 0, 0, 0.2289], ["Ca", "3a", 0, 0, 0], ["O", "6c", 0, 0, 0.3804]], "relaxed_in": "r²SCAN+rVV10", "starting_structure": "a guess, made by putting other elements into another crystal's structure, and relaxing or resizing it with learned potentials"}, "ground_state": {"method": "r²SCAN+rVV10", "program": "dft", "energy_above_hull_meV_per_atom": 0, "magnetic_order": "none"}, "notes_on_the_results": {"notes": ["The zone's boundary is listed only where a wave doubles the cell. The softest mode there has 86% of its kinetic energy on Tl, and moves the atoms mostly perpendicular to c.", "The spectrum has no gap wider than 6 cm⁻¹."]}, "run_times": {"this_property": ["r²SCAN+rVV10 single point (5 atoms, 512 k-points): 13 s on 4 vCPUs (Intel Xeon).", "r²SCAN+rVV10 single point, 39 runs: from 11 s (5 atoms, 512 k-points) to 57 s (20 atoms, 128 k-points) on 16 vCPUs (Intel Xeon), summing to 17 min.", "r²SCAN DFPT permittivity and Born charges with their ground state (5 atoms, 169 k-points, further k-points of its own for the field's response): 30 s on 4 vCPUs (Intel Xeon).", "phonopy, phonon spectrum and thermal properties from given force constants (5 atoms): 3 s on 4 vCPUs (Intel Xeon).", "phonopy, phonon density of states from given force constants (5 atoms): 2 s on 4 vCPUs (Intel Xeon).", "phonopy, phonon dispersion from given force constants (5 atoms): 1 s on 4 vCPUs (Intel Xeon).", "Together these used 4.7 vCPU-hours."]}}